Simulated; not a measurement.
{"material": "Pm-3n Nb₃Au(100) on I4/mmm Ba₄As₂O(001)", "family": "metals on semiconductors and insulators", "design": {"substrate": "Ba4As2O", "film": "Nb3Au", "fit": 1}, "method": "One abrupt interface between two stoichiometric slabs in vacuum, at 0 K, with the film strained to the substrate. Indices are on the axes of each space group's standard setting. Each crystal was relaxed beforehand in r²SCAN+rVV10 in VASP. The learned potential PET-MAD ranked its faces and endings, and with D3 chose the arrangement, and but for magnetic metals and some other magnets set the film's thinning and inner displacements and each slab's far face, which DFT holds as they are. r²SCAN+rVV10 in our DFT code (PAW, 480 eV, dipole correction) relaxed up to 6 Å on each side of the interface, and the same atoms of each slab alone, for up to three pairs of endings. The values are those of the pair with the highest work of separation less the cost of its two cuts, which is the potential's less what the bare slabs gain in DFT. Band edges are those of the unstrained bulk crystals in HSE06, plus any spin–orbit shift from r²SCAN in VASP, lined up by the atoms' potentials in each slab's middle, and followed to the interface along any field there.", "check_against_measurements": {"summary": "The barriers were compared with published measurements on 249 pairs, whatever face was measured and with a pair's two barriers related by its measured gap, and were 0.45 eV off for electrons and 0.53 for holes (root mean square), with the largest misses on wide gaps. Their differences between two substrates under one metal beat predicting none, though for electrons only narrowly without the gaps of over 5 eV, but those between two metals on one substrate didn't: they were 0.44 eV off against 0.38, though 70% of those measured at 0.2 eV or more had the right sign. The works were compared with those of 62 pairs, mostly from liquid drops on ceramics or glass and then raised by 28% (the median by which the solid metals' calculated surface energies exceed their liquids' measured surface tensions), and were 0.76 J/m² too high on average, most of all on nitrides, SiC and diamond, and their differences were worse than predicting none (1.04 against 0.54 J/m²). The dipole is unchecked. Where two metals' barriers were calculated to differ by 0.65 eV or more, the measured difference was typically a third of that, so a ranking of metals is the calculation's, and may not hold in real contacts. The 25 electron barriers that were calculated at 0.6 eV or less, with 1.5 eV or more for holes, were 0.5 eV too low on average. About a fifth of the library was added after this comparison: most of its magnets, ordered alloys and semimetals, every crystal of over 24 atoms, and those with Pr, Nd or a noble gas. Eleven electron barriers with those metals, seven of them Cr's, were then 0.77 eV off, or 0.43 without Cr on BN, which was 2.2 eV too low. Three more were stopped unfinished.", "properties": {"electron barrier": {"bar": "missed, with an error in a change of substrate of 0.63 eV, against a bar of 0.40 and 1.31 for predicting no change", "least_change_taken_as_resolved": "0.65 eV"}, "hole barrier": {"bar": "missed, with an error in a change of substrate of 0.80 eV, against a bar of 0.40 and 1.71 for predicting no change", "least_change_taken_as_resolved": "0.8 eV"}}, "failed": {"a barrier's change between two metals on one substrate": "an error of 0.44 eV, against a bar of 0.40 and 0.38 for predicting no change", "work of separation": "an error in a change of 1.04 J/m², against a bar of 0.45 and 0.54 for predicting no change"}}, "known_limit": "Against measurements of liquid metals on crystals with a gap, this method's works of separation did worse than predicting no change. They are those of ideal, clean faces, and can be many times the measured ones, above all on diamond, SiC and nitrides. Our DFT code often warns that a k-mesh, which is shifted off Γ, lacks the crystal's symmetry. For 107 bulk crystals with that warning, the HSE06 gaps were within 0.1 eV of VASP's. Its effect on the slabs is untested.", "warnings": ["Nothing tests how far the two crystals would react in time, or whether this interface could be grown. Other faces, endings or oxygen contents can give very different values."], "caution": "Some of these results are doubtful; see the notes after them.", "substrate": {"formula": "Ba4As2O", "space_group": "I4/mmm", "lattice_lengths_A": [5.136, 5.136, 17.242], "face": "(001)", "cells_in_the_ending": 1, "outer_planes_before_relaxing": "Ba, As at 0.7 Å", "on_the_relaxed_bare_face": "each element's outermost atom lies at a depth of 0.0 Å for Ba, 0.7 Å for As and 2.6 Å for O", "hse06_gap_eV": 1.13, "r2scan_rvv10_gap_without_spin_orbit_coupling_eV": 0.94, "spin_orbit_coupling_included": true, "bare_ionisation_energy_eV": 3.27, "bare_electron_affinity_eV": 2.13}, "film": {"formula": "Nb3Au", "space_group": "Pm-3n", "lattice_lengths_A": [5.203, 5.203, 5.203], "face": "(100)", "cells_in_the_ending": 1, "outer_planes_before_relaxing": "Nb₂Au, Nb at 1.3 Å, Nb₂Au at 2.6 Å", "on_the_relaxed_bare_face": "each element's outermost atom lies at a depth of 0.0 Å for Au and 0.2 Å for Nb", "note": "The lattice lengths are the unstrained crystal's, and the bare levels the strained film's.", "bare_work_function_eV": 4.58}, "fit": "1 cell of Nb₃Au(100) on 1 of Ba₄As₂O(001), with [001] along [010], in 26.4 Å² and 41 atoms; the film is strained by −1.3% and −1.3% in the plane and +1.1% along its normal", "values": {"electron_barrier_eV": 0.07, "hole_barrier_eV": 1.06, "work_of_separation_J_per_m2": 1.99, "shortest_distance_across_A": 2.86, "interface_dipole_eV": 2.38}, "standard_errors": {"electron_barrier_eV": 0.2, "hole_barrier_eV": 0.2, "interface_dipole_eV": 0.2}, "definitions": {"electron_barrier_eV": "The substrate's conduction edge less the Fermi level.", "hole_barrier_eV": "The Fermi level less the substrate's valence edge.", "work_of_separation_J_per_m2": "The energy to part the interface into two relaxed slabs, with the film still strained.", "shortest_distance_across_A": "The shortest distance between an atom of the substrate and one of the film.", "interface_dipole_eV": "How far joining raises the film's levels against the substrate's, from where a common vacuum level puts them.", "standard_errors": "Rough allowances for tied endings, a field in a slab, charge in r²SCAN's bands or a semimetal's gap on the k-mesh. They aren't statistical, and leave out the method's own error."}, "search": ["the learned potential PET-MAD, with D3's dispersion, relaxed 32 placings of 2 pairs of endings, and has a work of separation of 2.14 J/m² for this one", "Ba₄As₂O ends, before relaxing and in one cell of its face, in Ba, As at 0.7 Å", "Nb₃Au ends, before relaxing and in one cell of its face, in Nb₂Au, Nb at 1.3 Å, Nb₂Au at 2.6 Å"], "other_endings": ["in the same DFT with Nb₃Au ending in Nb, Nb₂Au at 1.3 Å, Nb at 2.6 Å, which ranks 0.20 J/m² behind: electron barrier 0.08 eV, hole barrier 1.05 eV, dipole +1.59 eV and work of separation 1.82 J/m², with a bare work function of 3.80 eV for Nb₃Au and Nb–As nearest across (its joined cell's furthest atom, of Au, moved 0.25 Å; less sure, for charge in r²SCAN's own bands)"], "bonding": "shortest distance across 2.86 Å (Nb–As, the film's atom first); contacts within 1.17 times their covalent radii and 0.7 Å of both atoms' shortest: Nb–As 7.6 per nm² at 2.86–2.89 Å, Au–Ba 7.6 per nm² at 3.40–3.42 Å, Nb–Ba 3.8 per nm² at 3.42 Å", "structure": {"cell_A": [[5.136, 0.0, 0.0], [0.0, 5.136, 0.0], [0.0, 0.0, 50.4]], "symbols": "Ba As Ba Ba O As Ba Ba As Ba Ba O As Ba Ba As Ba Ba O As Ba Nb Nb Nb Au Nb Nb Nb Au Nb Nb Nb Au Nb Nb Nb Au Nb Nb Nb Au", "substrate_atoms": 21, "positions_from_the_learned_potential_A": [[0.0, 0.01, 6.79], [2.56, 2.57, 7.52], [2.57, 0.0, 9.76], [5.13, 2.57, 9.77], [0.0, 0.0, 9.35], [2.57, 2.57, 12.26], [0.0, 0.0, 12.94], [2.57, 2.57, 15.52], [0.0, 0.0, 16.2], [0.0, 2.57, 18.54], [2.57, 0.0, 18.54], [2.57, 2.57, 18.54], [0.0, 0.0, 20.88], [2.57, 2.57, 21.56], [0.0, 0.0, 24.14], [2.57, 2.57, 24.82], [2.57, 0.01, 26.98], [0.0, 2.57, 27.28], [0.0, 5.13, 26.94], [2.57, 2.59, 29.62], [5.13, 5.12, 29.89], [0.01, 5.07, 43.61], [3.91, 2.51, 42.39], [1.27, 2.51, 42.38], [2.58, 5.08, 42.58], [0.02, 5.08, 41.18], [2.58, 3.81, 39.88], [2.58, 1.22, 39.88], [0.02, 2.51, 39.81], [0.01, 5.08, 38.55], [3.88, 2.51, 37.23], [1.3, 2.51, 37.23], [2.58, 5.08, 37.23], [0.01, 5.08, 35.87], [2.59, 3.8, 34.64], [2.59, 1.23, 34.65], [0.02, 2.51, 34.65], [0.01, 5.09, 33.22], [3.87, 2.53, 32.09], [1.29, 2.53, 32.07], [2.58, 5.1, 32.11]], "relaxed_positions_A": [[0.0, 0.01, 6.79], [2.56, 2.57, 7.52], [2.57, 0.0, 9.76], [5.13, 2.57, 9.77], [0.0, 0.0, 9.35], [2.57, 2.57, 12.26], [0.0, 0.0, 12.94], [2.57, 2.57, 15.52], [0.0, 0.0, 16.2], [0.0, 2.57, 18.54], [2.57, 0.0, 18.54], [2.57, 2.57, 18.54], [0.0, 0.0, 20.88], [2.57, 2.57, 21.56], [0.0, 0.0, 24.14], [2.57, 2.57, 24.82], [2.57, -0.0, 26.96], [-0.0, 2.56, 27.25], [-0.0, 5.13, 26.87], [2.57, 2.56, 29.56], [5.13, 5.12, 29.92], [0.02, 5.09, 43.68], [3.91, 2.52, 42.45], [1.27, 2.53, 42.45], [2.59, 5.09, 42.64], [0.02, 5.09, 41.25], [2.59, 3.82, 39.94], [2.59, 1.24, 39.94], [0.02, 2.53, 39.88], [0.02, 5.1, 38.61], [3.88, 2.53, 37.3], [1.3, 2.53, 37.3], [2.59, 5.1, 37.29], [0.02, 5.1, 35.97], [2.59, 3.81, 34.69], [2.59, 1.26, 34.7], [0.02, 2.53, 34.7], [0.01, 5.1, 33.34], [3.86, 2.55, 32.15], [1.3, 2.55, 32.13], [2.58, 5.12, 32.16]], "largest_force_eV_per_A": 0.073}, "notes_on_the_results": {"warnings": ["The Fermi level has reached r²SCAN's own conduction band, whose carriers hold it back, so the barriers are less sure. The edges are read just behind the relaxed atoms."]}, "run_times": ["structure search with the learned potential PET-MAD and D3 (41 atoms): 99 s on 16 vCPUs (AMD EPYC).", "r²SCAN+rVV10 potentials and edges of a bulk crystal in our DFT code (7 atoms): 6 s on 16 vCPUs (AMD EPYC).", "HSE06 band edges of a bulk crystal in our DFT code (7 atoms): 10 s on 16 vCPUs (AMD EPYC).", "r²SCAN+rVV10 relaxation of a slab in our DFT code, 5 runs (20 to 41 atoms): 39 to 243 s each on 16 vCPUs (Intel Xeon).", "r²SCAN+rVV10 single point of a slab in our DFT code, 5 runs (20 to 41 atoms): 20 to 131 s each on 16 vCPUs (Intel Xeon)."]}